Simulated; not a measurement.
{"material": "amorphous Si₆₄Al₂₁Ta₁₅ oxynitride with 38% N", "family": "silicate, aluminate and oxynitride glasses", "design": {"Al": 21, "Mg": 0, "Sr": 0, "La": 0, "Y": 0, "Sc": 0, "Ta": 15, "Ti": 0, "nitrogen": 38}, "nominal_atomic_percent": {"Si": 24.1, "Al": 7.91, "Ta": 5.65, "O": 38.65, "N": 23.69}, "method": "One small cell of this glass, which a learned potential quenched from the melt. r²SCAN in the DFT code relaxed the atoms without spin, in a cell whose volume the potential had set, and HSE06 was run on the result. A gap lies between a cell's highest filled and lowest empty levels at Γ, so tail and defect states count. The formation energy is from the elements' crystals and O₂ and N₂ molecules, with no correction. The quench is many orders of magnitude faster than any real melt's, and the glass has no hydrogen or pores, so a deposited film may be denser or lighter. This composition may crystallise, unmix or lose nitrogen when it is really melted.", "check_against_measurements": "None of these values has been checked against measurements.", "atoms_in_the_cell": {"Al": 6, "N": 19, "O": 31, "Si": 19, "Ta": 5}, "shows_crystalline_order": false, "formation_energy_ev_per_atom": -2.111, "r2scan_gap_ev": 2.18, "hse06_gap_ev": 3.066, "relaxation": {"converged": true, "steps": 8, "energy_change_ev": -0.209, "largest_force_left_ev_per_angstrom": 0.048}, "structure_from_the_learned_potential": {"cubic_cell_side_angstrom": 10.11, "positions_angstrom": {"Al": [[8.41, 4.249, 9.33], [6.687, 6.457, 8.324], [0.915, 9.682, 6.52], [3.607, 5.786, 7.273], [5.401, 9.414, 3.785], [9.265, 7.26, 6.703]], "N": [[1.44, 0.358, 4.899], [1.438, 4.876, 3.529], [9.363, 6.587, 2.776], [9.702, 9.497, 2.95], [5.405, 1.063, 4.185], [7.442, 7.835, 7.134], [7.039, 6.105, 5.032], [1.659, 7.481, 3.101], [4.104, 8.76, 2.678], [0.484, 2.028, 2.863], [8.247, 1.379, 4.158], [7.488, 4.742, 7.642], [4.123, 2.418, 9.319], [5.303, 6.383, 6.926], [2.891, 6.614, 8.732], [7.088, 0.707, 6.615], [5.592, 7.063, 9.746], [3.186, 2.048, 6.378], [6.356, 3.224, 4.934]], "O": [[3.748, 3.495, 3.956], [6.058, 0.299, 0.065], [3.45, 6.562, 1.253], [9.509, 3.037, 8.669], [1.691, 8.674, 7.631], [9.583, 4.285, 0.799], [4.494, 4.159, 7.443], [2.374, 3.441, 1.128], [3.675, 1.132, 1.295], [1.769, 9.84, 1.964], [8.122, 0.718, 1.389], [3.479, 8.867, 0.059], [3.926, 6.099, 3.743], [8.297, 9.848, 8.87], [8.921, 3.941, 3.562], [0.803, 1.237, 7.263], [0.422, 2.831, 5.375], [9.383, 9.112, 6.536], [1.452, 1.505, 9.779], [10.057, 6.613, 5.298], [7.036, 3.208, 9.94], [0.085, 6.652, 8.023], [6.665, 6.04, 2.019], [7.86, 5.997, 9.766], [1.984, 3.461, 8.244], [0.838, 7.9, 0.04], [5.374, 8.444, 5.194], [5.526, 2.872, 2.163], [7.801, 8.295, 0.808], [7.035, 9.198, 3.201], [2.722, 5.289, 5.856]], "Si": [[3.34, 7.226, 2.739], [7.577, 9.823, 0.207], [3.914, 7.263, 9.952], [9.502, 2.51, 4.142], [1.67, 1.808, 5.821], [8.199, 0.147, 2.964], [1.374, 7.431, 8.625], [0.785, 2.356, 8.508], [0.623, 6.35, 3.881], [2.982, 4.883, 4.332], [3.34, 9.641, 1.469], [7.909, 9.57, 7.275], [6.919, 6.891, 0.654], [3.486, 2.893, 7.742], [5.142, 2.663, 3.775], [0.942, 0.393, 3.273], [2.822, 2.139, 0.274], [6.8, 1.453, 5.176], [6.235, 7.38, 5.93]], "Ta": [[7.85, 5.541, 3.4], [0.745, 3.775, 2.012], [5.69, 2.155, 0.405], [0.274, 8.06, 1.841], [6.226, 4.606, 6.367]]}}, "structure_relaxed_by_dft": {"cubic_cell_side_angstrom": 10.11, "positions_angstrom": {"Al": [[8.417, 4.227, 9.335], [6.673, 6.451, 8.303], [0.914, 9.709, 6.538], [3.61, 5.811, 7.255], [5.396, 9.425, 3.803], [9.275, 7.282, 6.721]], "N": [[1.446, 0.376, 4.907], [1.44, 4.876, 3.521], [9.374, 6.591, 2.801], [9.712, 9.483, 2.993], [5.395, 1.069, 4.18], [7.456, 7.821, 7.131], [7.038, 6.116, 4.98], [1.687, 7.454, 3.123], [4.134, 8.748, 2.669], [0.489, 2.017, 2.871], [8.242, 1.389, 4.151], [7.483, 4.725, 7.657], [4.109, 2.391, 9.291], [5.31, 6.382, 6.89], [2.877, 6.628, 8.718], [7.062, 0.679, 6.594], [5.574, 7.048, 9.718], [3.206, 2.108, 6.325], [6.325, 3.21, 4.968]], "O": [[3.748, 3.503, 3.921], [6.063, 0.317, 0.099], [3.449, 6.559, 1.248], [9.486, 2.995, 8.668], [1.666, 8.718, 7.681], [9.573, 4.27, 0.826], [4.495, 4.189, 7.468], [2.355, 3.409, 1.118], [3.666, 1.128, 1.298], [1.777, 9.815, 1.971], [8.164, 0.691, 1.374], [3.476, 8.866, 0.063], [3.943, 6.097, 3.748], [8.277, 9.828, 8.864], [8.927, 3.939, 3.56], [0.826, 1.265, 7.242], [0.419, 2.854, 5.371], [9.386, 9.123, 6.53], [1.429, 1.484, 9.772], [10.098, 6.617, 5.34], [7.012, 3.176, 9.888], [0.078, 6.67, 8.053], [6.68, 6.099, 2.045], [7.846, 5.977, 9.761], [1.979, 3.453, 8.26], [0.834, 7.866, 0.09], [5.373, 8.472, 5.221], [5.552, 2.884, 2.156], [7.744, 8.293, 0.799], [7.032, 9.214, 3.214], [2.719, 5.305, 5.84]], "Si": [[3.387, 7.217, 2.732], [7.578, 9.823, 0.204], [3.898, 7.255, 9.935], [9.502, 2.506, 4.151], [1.683, 1.842, 5.807], [8.202, 0.145, 2.96], [1.363, 7.452, 8.641], [0.784, 2.351, 8.504], [0.623, 6.334, 3.917], [2.991, 4.878, 4.322], [3.362, 9.632, 1.474], [7.907, 9.573, 7.259], [6.897, 6.881, 0.629], [3.481, 2.922, 7.718], [5.142, 2.665, 3.767], [0.95, 0.39, 3.287], [2.809, 2.107, 0.246], [6.786, 1.457, 5.178], [6.245, 7.388, 5.915]], "Ta": [[7.856, 5.541, 3.393], [0.759, 3.755, 2.015], [5.673, 2.162, 0.392], [0.309, 8.048, 1.896], [6.22, 4.603, 6.358]]}}, "run_times": ["a learned potential's quench at 7 K/ps in LAMMPS, 4 melts to a run, 4 runs (398 to 404 atoms): 4,246 to 4,411 s each on 4 vCPUs (AMD EPYC).", "a learned potential's quench of 6 small cells in LAMMPS (80 atoms): 305 s on 4 vCPUs (AMD EPYC).", "r²SCAN relaxation, 6 runs (77 to 82 atoms): 25 to 61 s each on 16 vCPUs (AMD EPYC, Intel Xeon).", "r²SCAN single point, 6 runs (77 to 82 atoms): 7 to 12 s each on 16 vCPUs (AMD EPYC, Intel Xeon).", "HSE06 single point, 6 runs (77 to 82 atoms): 13 to 21 s each on 16 vCPUs (AMD EPYC, Intel Xeon)."]}